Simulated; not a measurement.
{"material": "Fm-3m Ar(110) on F-43m CdTe(110)", "family": "junctions of semiconductors and insulators", "design": {"substrate": "CdTe", "film": "Ar", "fit": 1}, "method": "One abrupt interface between two stoichiometric slabs in vacuum, at 0 K, with the film strained to the substrate. Indices are on the axes of each space group's standard setting. Each crystal was relaxed beforehand in r²SCAN+rVV10 in VASP. The learned potential PET-MAD ranked its faces and endings, and with D3 chose the arrangement, and but for magnetic metals and some other magnets set the film's thinning and inner displacements and each slab's far face, which DFT holds as they are. r²SCAN+rVV10 in our DFT code (PAW, 480 eV, dipole correction) relaxed up to 6 Å on each side of the interface, and the same atoms of each slab alone, for up to three pairs of endings. The values are those of the pair with the highest work of separation less the cost of its two cuts, which is the potential's less what the bare slabs gain in DFT. Band edges are those of the unstrained bulk crystals in HSE06, plus any spin–orbit shift from r²SCAN in VASP, lined up by the atoms' potentials in each slab's middle, and followed to the interface along any field there.", "check_against_measurements": {"summary": "The valence offsets were compared with published measurements on 103 pairs, whatever face was measured, and the conduction offsets on 40, many of them derived from measured gaps. They were 0.91 and 0.93 eV off (root mean square). Half of the valence offsets were within 0.38 eV, but 19 missed by over 1 eV, and the worst by 3.9 eV. Sorted afterwards, those with a face that is said to be made neutral by a partly filled plane, or with a warning of a field, did no better than predicting no change, and those with a gap of over 6 eV were about 1.2 eV off. The work and the dipole are unchecked. About a fifth of the library was added after this comparison: most of its magnets, ordered alloys and semimetals, every crystal of over 24 atoms, and those with Pr, Nd or a noble gas.", "properties": {"valence offset": {"bar": "missed, with a mean error in a change of 0.92 eV, against a bar of 0.35 and 1.76 for predicting no change", "least_change_taken_as_resolved": "0.95 eV"}, "conduction offset": {"bar": "missed, with a mean error in a change of 0.70 eV, against a bar of 0.35 and 1.42 for predicting no change", "least_change_taken_as_resolved": "0.95 eV"}}}, "known_limit": "Our DFT code often warns that a k-mesh, which is shifted off Γ, lacks the crystal's symmetry. For 107 bulk crystals with that warning, the HSE06 gaps were within 0.1 eV of VASP's. Its effect on the slabs is untested.", "warnings": ["Nothing tests how far the two crystals would react in time, or whether this interface could be grown. Other faces, endings or oxygen contents can give very different values."], "caution": "Some of these results are doubtful; see the notes after them.", "substrate": {"formula": "CdTe", "space_group": "F-43m", "lattice_lengths_A": [6.527, 6.527, 6.527], "face": "(110)", "cells_in_the_ending": 1, "outer_planes_before_relaxing": "CdTe, CdTe at 2.3 Å", "on_the_relaxed_bare_face": "each element's outermost atom lies at a depth of 0.0 Å for Te and 0.8 Å for Cd", "hse06_gap_eV": 1.29, "r2scan_rvv10_gap_without_spin_orbit_coupling_eV": 1.17, "spin_orbit_coupling_included": true, "bare_ionisation_energy_eV": 5.46, "bare_electron_affinity_eV": 4.17}, "film": {"formula": "Ar", "space_group": "Fm-3m", "lattice_lengths_A": [5.176, 5.176, 5.176], "face": "(110)", "cells_in_the_ending": 1, "outer_planes_before_relaxing": "Ar, Ar at 1.8 Å", "note": "The lattice lengths are the unstrained crystal's, and the bare levels the strained film's.", "hse06_gap_eV": 10.41, "r2scan_rvv10_gap_without_spin_orbit_coupling_eV": 9.53, "spin_orbit_coupling_included": false, "bare_ionisation_energy_eV": 10.91, "bare_electron_affinity_eV": 0.5}, "fit": "3 cells of Ar(110) on 2 of CdTe(110), with [1-1-2] along [001], in 60.2 Å² and 70 atoms; the film is strained by +2.9% and +2.9% in the plane and −1.8% along its normal", "values": {"valence_offset_eV": -5.69, "conduction_offset_eV": 3.43, "work_of_separation_J_per_m2": 0.09, "shortest_distance_across_A": 3.35, "interface_dipole_eV": -0.24, "alignment": "straddling (type I), with the lower conduction edge in CdTe and the higher valence edge in CdTe"}, "standard_errors": {}, "definitions": {"valence_offset_eV": "The film's valence edge less the substrate's.", "conduction_offset_eV": "The film's conduction edge less the substrate's.", "work_of_separation_J_per_m2": "The energy to part the interface into two relaxed slabs, with the film still strained.", "shortest_distance_across_A": "The shortest distance between an atom of the substrate and one of the film.", "interface_dipole_eV": "How far joining raises the film's levels against the substrate's, from where a common vacuum level puts them."}, "search": ["the learned potential PET-MAD, with D3's dispersion, relaxed 32 placings, and has a work of separation of 0.08 J/m² for this one", "CdTe ends, before relaxing and in one cell of its face, in CdTe, CdTe at 2.3 Å"], "other_endings": [], "bonding": "shortest distance across 3.35 Å (Ar–Cd, the film's atom first); contacts within 1.17 times their covalent radii and 0.7 Å of both atoms' shortest: none", "structure": {"cell_A": [[0.0, 6.527, 0.0], [-9.23, 0.0, 0.0], [0.0, 0.0, 56.0]], "symbols": "Cd Te Cd Te Cd Te Cd Te Cd Te Cd Te Cd Te Cd Te Cd Te Cd Te Cd Te Cd Te Cd Te Cd Te Cd Te Cd Te Cd Te Cd Te Cd Te Cd Te Ar Ar Ar Ar Ar Ar Ar Ar Ar Ar Ar Ar Ar Ar Ar Ar Ar Ar Ar Ar Ar Ar Ar Ar Ar Ar Ar Ar Ar Ar", "substrate_atoms": 40, "positions_from_the_learned_potential_A": [[-2.31, 3.73, 8.31], [-4.62, 5.04, 7.5], [-4.62, 6.46, 9.92], [-2.31, 1.58, 10.05], [-2.31, 3.26, 12.31], [-4.62, 4.9, 12.31], [-4.62, 6.53, 14.62], [-2.31, 1.63, 14.62], [-2.31, 3.26, 16.93], [-4.62, 4.9, 16.93], [-4.62, 0.0, 19.24], [-2.31, 1.63, 19.24], [-2.31, 3.26, 21.54], [-4.62, 4.9, 21.54], [-4.62, 0.0, 23.85], [-2.31, 1.63, 23.85], [-2.33, 3.2, 26.24], [-4.64, 4.85, 26.11], [-4.64, 0.49, 27.84], [-2.32, 1.77, 28.65], [-6.93, 3.73, 8.31], [-0.0, 5.04, 7.5], [-0.0, 6.46, 9.92], [-6.93, 1.58, 10.05], [-6.92, 3.26, 12.31], [0.0, 4.9, 12.31], [-9.23, 6.53, 14.62], [-6.92, 1.63, 14.62], [-6.92, 3.26, 16.93], [-9.23, 4.9, 16.93], [0.0, 0.0, 19.24], [-6.92, 1.63, 19.24], [-6.92, 3.26, 21.54], [0.0, 4.9, 21.54], [0.0, 0.0, 23.85], [-6.92, 1.63, 23.85], [-6.94, 3.19, 26.26], [-0.01, 4.83, 26.1], [-0.01, 0.47, 27.82], [-6.95, 1.76, 28.69], [-0.12, 2.54, 48.5], [-0.12, 5.79, 46.69], [-0.12, 2.54, 44.77], [-0.11, 5.82, 42.83], [-0.11, 2.56, 41.03], [-0.11, 5.82, 39.23], [-0.11, 2.56, 37.44], [-0.05, 5.74, 35.66], [-0.46, 1.84, 32.67], [-0.39, 4.99, 30.96], [-3.2, 4.71, 48.5], [-3.19, 1.44, 46.69], [-3.19, 4.72, 44.77], [-3.18, 1.47, 42.83], [-3.18, 4.73, 41.03], [-3.18, 1.47, 39.23], [-3.18, 4.73, 37.44], [-3.11, 1.52, 35.61], [-2.87, 4.76, 33.76], [-4.22, 1.59, 32.22], [-6.28, 0.36, 48.5], [-6.27, 3.62, 46.69], [-6.27, 0.37, 44.77], [-6.26, 3.64, 42.83], [-6.26, 0.38, 41.03], [-6.26, 3.64, 39.23], [-6.26, 0.38, 37.44], [-6.7, 2.85, 34.72], [-6.91, 6.01, 33.07], [-4.63, 4.75, 30.65]], "relaxed_positions_A": [[-2.31, 3.73, 8.31], [-4.62, 5.04, 7.5], [-4.62, 6.46, 9.92], [-2.31, 1.58, 10.05], [-2.31, 3.26, 12.31], [-4.62, 4.9, 12.31], [-4.62, 6.53, 14.62], [-2.31, 1.63, 14.62], [-2.31, 3.26, 16.93], [-4.62, 4.9, 16.93], [-4.62, 0.0, 19.24], [-2.31, 1.63, 19.24], [-2.31, 3.26, 21.54], [-4.62, 4.9, 21.54], [-4.62, 0.0, 23.85], [-2.31, 1.63, 23.85], [-2.32, 3.19, 26.25], [-4.63, 4.85, 26.12], [-4.62, 0.45, 27.9], [-2.31, 1.77, 28.67], [-6.93, 3.73, 8.31], [-0.0, 5.04, 7.5], [-0.0, 6.46, 9.92], [-6.93, 1.58, 10.05], [-6.92, 3.26, 12.31], [0.0, 4.9, 12.31], [-9.23, 6.53, 14.62], [-6.92, 1.63, 14.62], [-6.92, 3.26, 16.93], [-9.23, 4.9, 16.93], [0.0, 0.0, 19.24], [-6.92, 1.63, 19.24], [-6.92, 3.26, 21.54], [0.0, 4.9, 21.54], [0.0, 0.0, 23.85], [-6.92, 1.63, 23.85], [-6.93, 3.18, 26.27], [-0.0, 4.84, 26.12], [-0.01, 0.44, 27.89], [-6.94, 1.76, 28.7], [-0.1, 2.49, 48.36], [-0.09, 5.74, 46.56], [-0.09, 2.49, 44.64], [-0.08, 5.77, 42.7], [-0.08, 2.5, 40.9], [-0.08, 5.77, 39.1], [-0.08, 2.5, 37.31], [-0.07, 5.78, 35.55], [-0.51, 1.81, 32.7], [-0.42, 4.99, 30.79], [-3.17, 4.66, 48.36], [-3.17, 1.39, 46.56], [-3.16, 4.67, 44.64], [-3.16, 1.42, 42.7], [-3.16, 4.68, 40.9], [-3.16, 1.42, 39.1], [-3.16, 4.68, 37.31], [-3.12, 1.46, 35.54], [-2.97, 4.77, 33.66], [-4.2, 1.6, 32.15], [-6.25, 0.31, 48.36], [-6.24, 3.56, 46.56], [-6.24, 0.31, 44.64], [-6.23, 3.59, 42.7], [-6.23, 0.33, 40.9], [-6.23, 3.59, 39.1], [-6.23, 0.33, 37.31], [-6.64, 2.87, 34.74], [-6.87, 6.01, 33.01], [-4.6, 4.79, 30.43]], "largest_force_eV_per_A": 0.032}, "notes_on_the_results": {"warnings": ["The joined cell has rearranged, moving an atom of Ar in Ar by 2.5 Å, and another search could end elsewhere."]}, "run_times": ["structure search with the learned potential PET-MAD and D3 (70 atoms): 179 s on 16 vCPUs (AMD EPYC).", "r²SCAN+rVV10 potentials and edges of a bulk crystal in our DFT code, 2 runs (1 to 2 atoms): 4 to 9 s each on 16 vCPUs (AMD EPYC, Intel Xeon).", "HSE06 band edges of a bulk crystal in our DFT code, 2 runs (1 to 2 atoms): 5 to 9 s each on 16 vCPUs (AMD EPYC).", "r²SCAN+rVV10 relaxation of a slab in our DFT code, 3 runs (30 to 70 atoms): 46 to 460 s each on 16 vCPUs (Intel Xeon).", "r²SCAN+rVV10 single point of a slab in our DFT code, 3 runs (30 to 70 atoms): 25 to 73 s each on 16 vCPUs (AMD EPYC, Intel Xeon)."]}